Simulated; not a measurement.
{"formula": "ScIrIn2", "space_group": "Cmcm", "property": "orbital make-up of the electronic states", "method": {"name": "r²SCAN, with Löwdin's projections of the states", "program": "our DFT code", "known_error": "In our tests on 61 crystals, our DFT code and VASP agreed within 0.05 eV on a centre and 1 point on a share nine times in ten, but another choice of orbitals often changes a share by 10 to 60% of itself, and typically moves a centre by 0.1 eV, or by 0.3 for an early metal's d and 0.7 for a metal's p."}, "notes": ["Our DFT code projects the states on free atoms' orbitals, made orthogonal by Löwdin's method, and our own script averages over energy, so counts and shares are approximate.", "A shell's centre is the mean energy of the middle 80% of its filled states, over all its element's atoms, and its marks are the means around their 10% and 90% points. Its count includes its share of the bonds, so a formally empty shell has one too.", "Energies are from the Fermi level, and states are counted down to −12 eV, or −17 for Sc 3d, In 5s and In 5p. A shell may have gaps between its marks, so its centre is a mean and needn't be a level. Weight in a distant band can pull a mark far out, and the centre too.", "Densities of states are of both spins, and are converged to about 5%, except beside narrow peaks and in dips. Those at the Fermi level are averaged over about 0.1 eV, so beside a steep edge they take in its tail.", "The rest of the states lies in shells that aren't named, such as most elements' outer s, or in no orbital, as between the atoms. Most metals' empty p shells aren't projected on, so their neighbours' counts and shares take in part of that weight.", "The d shell of Sc is wide enough to take in part of the neighbours' states, so its weight in the filled states and at the Fermi level can be too high.", "These states are calculated without spin–orbit coupling, which would split In 5p and Ir 5d."], "structure": {"cell": {"a": 3.843, "b": 9.914, "c": 8.598}, "sites": [["Sc", "4c", 0, 0.0726, 0.25], ["Ir", "4c", 0, 0.7642, 0.25], ["In", "8f", 0, 0.36, 0.0467]], "relaxed_in": "r²SCAN", "starting_structure": "a guess, made by putting other elements into a known structure and scaling its cell"}, "values": {"filled_shells": {"Sc 3d": {"electrons_per_atom": 1.7, "centre_eV": -2.27, "lower_mark_eV": -5.2, "upper_mark_eV": -0.3}, "Ir 5d": {"electrons_per_atom": 8.2, "centre_eV": -2.63, "lower_mark_eV": -4.2, "upper_mark_eV": -1.3}, "In 5s": {"electrons_per_atom": 1.1, "centre_eV": -6.17, "lower_mark_eV": -8.9, "upper_mark_eV": -1.9}, "In 5p": {"electrons_per_atom": 2.2, "centre_eV": -3.38, "lower_mark_eV": -7.2, "upper_mark_eV": -0.6}}, "states_at_the_fermi_level_per_eV_per_atom": 0.48, "mean_states_per_eV_per_atom_in_ranges_from_the_fermi_level": {"−1.5 to 0 eV": 0.55, "−0.3 to 0 eV": 0.45, "0 to 0.3 eV": 0.48, "0 to 1.5 eV": 0.52}, "shares_at_the_fermi_level_percent": {"In 5p": 36, "Sc 3d": 32, "Ir 5d": 19, "In 5s": 4, "the rest": 9}, "states_at_the_fermi_level_per_eV_per_atom_of_its_element": {"Sc 3d": 0.61, "Ir 5d": 0.36, "In 5s": 0.042, "In 5p": 0.35}}, "ground_state": {"method": "r²SCAN", "program": "our DFT code", "energy_above_hull_meV_per_atom": 31, "magnetic_order": "none"}, "notes_on_the_results": {"notes": ["Within 1.5 eV of the Fermi level the density of states, per eV and atom and averaged over about 0.1 eV, is highest (1.13) at the upper end of that range. Within 1.5 eV of the Fermi level it is lowest (0.34) at +0.55 eV."]}, "run_times": {"this_property": ["Our DFT code, r²SCAN single point with density of states (8 atoms, 400 k-points, 2,592-point k-mesh for the density of states): 27 s on 16 vCPUs (AMD EPYC)."]}}